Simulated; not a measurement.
{"series": "added HX (0.8 per nm², or 1/9 for each (1×1) cell of the unreconstructed face), on a rearranged form of hydroxylated hexagonal La₂O₃(0001), with OH", "what_changes": "the halogen X", "about": "These values are gathered from the members' own records, and the series may have further members that aren't given here. A pair of members is compared in the methods that have both. The methods disagree on it if two put it in opposite orders, each by more than any stated margin, and it's otherwise too close to tell if one is within that margin. Signs are counted likewise. A percentage is null where the mean size is within the margin. Agreement between methods doesn't show that they're right.", "quantities": [{"quantity": "the mean energy of HX(g) → HX(surface, split or whole), in eV", "methods_and_checks": ["r²SCAN+rVV10, on the lowest structures that a search on learned potentials and DFT's relaxations found. A mean or a change counts from the starting surface. RPBE, rev-vdW-DF2 and HSE06 are single points on the r²SCAN+rVV10 structures and lattice, and of those only rev-vdW-DF2 has dispersion. The cell keeps the untreated lattice, so a modified layer can be strained. Energies have no zero-point, thermal or spin–orbit terms, and none is a barrier. These values haven't been checked against measurements. The starting surface is a rearranged form, which a search with nothing added found below the surface as it was first made."], "members": [{"member": "F", "note": "Back bonds broken in the cell: 3 (1 of them to the starting surface's bridging OH, NHₓ or F). Added atoms that lie beneath a neighbour, other than H on N, O or a halogen: 1. Still whole: 0 of the 1 HF. New bonds among the surface's own atoms: 3 La–O. A structure with no broken back bond, and no added atom beneath a neighbour, is within 0.01 eV for each added atom, which is too near to rank.", "r²SCAN+rVV10": -2.1, "RPBE": -1.4, "rev-vdW-DF2": -1.89, "HSE06": -1.85}, {"member": "Cl", "note": "The added atoms lie on the surface, and break none of its back bonds. Still whole: 0 of the 1 HCl.", "r²SCAN+rVV10": -2.48, "RPBE": -1.71, "rev-vdW-DF2": -2.23, "HSE06": -2.3}], "agreement": {"margin": 0.03, "all methods": {"on_each_member's_sign": {"agree": 2, "disagree": 0}, "on_each_pair's_order": {"agree": 1, "disagree": 0}}, "RPBE against r²SCAN+rVV10": {"on_each_member's_sign": {"agree": 2, "disagree": 0}, "on_each_pair's_order": {"agree": 1, "disagree": 0}, "mean_difference": 0.735, "mean_absolute_difference_as_percent_of_the_mean_size": 32.1, "mean_absolute_difference_in_changes_between_members_as_percent_of_their_mean_size": 18.4}, "rev-vdW-DF2 against r²SCAN+rVV10": {"on_each_member's_sign": {"agree": 2, "disagree": 0}, "on_each_pair's_order": {"agree": 1, "disagree": 0}, "mean_difference": 0.23, "mean_absolute_difference_as_percent_of_the_mean_size": 10.0, "mean_absolute_difference_in_changes_between_members_as_percent_of_their_mean_size": 10.5}, "HSE06 against r²SCAN+rVV10": {"on_each_member's_sign": {"agree": 2, "disagree": 0}, "on_each_pair's_order": {"agree": 1, "disagree": 0}, "mean_difference": 0.215, "mean_absolute_difference_as_percent_of_the_mean_size": 9.4, "mean_absolute_difference_in_changes_between_members_as_percent_of_their_mean_size": 18.4}}}, {"quantity": "the rise of the vacuum level over the slab's inside, in eV", "methods_and_checks": [{"for": ["F"], "about": "r²SCAN+rVV10, on the lowest structures that a search on learned potentials and DFT's relaxations found. A mean or a change counts from the starting surface. RPBE, rev-vdW-DF2 and HSE06 are single points on the r²SCAN+rVV10 structures and lattice, and of those only rev-vdW-DF2 has dispersion. The cell keeps the untreated lattice, so a modified layer can be strained. Energies have no zero-point, thermal or spin–orbit terms, and none is a barrier. These values haven't been checked against measurements. The starting surface is a rearranged form, which a search with nothing added found below the surface as it was first made. A rebuilt layer's shift of levels depends on the structure that its search ended in, which all the methods share. In 76 such layers a second search moved it by a mean 22% (0.24 eV) in r²SCAN+rVV10, and by up to 2 eV, with a change of sign. It moved 78 plain overlayers' shifts by a mean 4%, and seven of those by 0.05 to 0.5 eV."}, {"for": ["Cl"], "about": "r²SCAN+rVV10, on the lowest structures that a search on learned potentials and DFT's relaxations found. A mean or a change counts from the starting surface. RPBE, rev-vdW-DF2 and HSE06 are single points on the r²SCAN+rVV10 structures and lattice, and of those only rev-vdW-DF2 has dispersion. The cell keeps the untreated lattice, so a modified layer can be strained. Energies have no zero-point, thermal or spin–orbit terms, and none is a barrier. These values haven't been checked against measurements. The starting surface is a rearranged form, which a search with nothing added found below the surface as it was first made."}], "members": [{"member": "F", "r²SCAN+rVV10": 0.09, "RPBE": 0.1, "rev-vdW-DF2": 0.09, "HSE06": 0.08}, {"member": "Cl", "r²SCAN+rVV10": 0.98, "RPBE": 0.96, "rev-vdW-DF2": 0.94, "HSE06": 1.01}], "agreement": {"margin": 0.03, "all methods": {"on_each_member's_sign": {"agree": 2, "disagree": 0}, "on_each_pair's_order": {"agree": 1, "disagree": 0}}, "RPBE against r²SCAN+rVV10": {"on_each_member's_sign": {"agree": 2, "disagree": 0}, "on_each_pair's_order": {"agree": 1, "disagree": 0}, "mean_difference": -0.005, "mean_absolute_difference_as_percent_of_the_mean_size": 2.8, "mean_absolute_difference_in_changes_between_members_as_percent_of_their_mean_size": 3.4}, "rev-vdW-DF2 against r²SCAN+rVV10": {"on_each_member's_sign": {"agree": 2, "disagree": 0}, "on_each_pair's_order": {"agree": 1, "disagree": 0}, "mean_difference": -0.02, "mean_absolute_difference_as_percent_of_the_mean_size": 3.7, "mean_absolute_difference_in_changes_between_members_as_percent_of_their_mean_size": 4.5}, "HSE06 against r²SCAN+rVV10": {"on_each_member's_sign": {"agree": 2, "disagree": 0}, "on_each_pair's_order": {"agree": 1, "disagree": 0}, "mean_difference": 0.01, "mean_absolute_difference_as_percent_of_the_mean_size": 3.7, "mean_absolute_difference_in_changes_between_members_as_percent_of_their_mean_size": 4.5}}}, {"quantity": "the energy to take off H₂O(g), in eV", "methods_and_checks": ["r²SCAN+rVV10. Each value is one local removal from the lowest structure that a search found, with ligands from within 5 Å. What stays behind was only relaxed, so a value is an upper bound, and can jump by several eV between members with the atom that was within reach and how well its hole heals. All the methods share those structures, so their agreement doesn't make such a jump a trend in etching. None has been checked against a measurement. RPBE, rev-vdW-DF2 and HSE06 are single points on the r²SCAN+rVV10 structures and lattice, and of those only rev-vdW-DF2 has dispersion. The cell keeps the untreated lattice, so a modified layer can be strained. Energies have no zero-point, thermal or spin–orbit terms, and none is a barrier."], "members": [{"member": "F", "note": "Bonds cut: 2 La–O and 1 O–H. It had 1 of its 2 ligands, and took 1 from other atoms. With the rest in its lowest known form it would be 1.17 eV in r²SCAN+rVV10.", "r²SCAN+rVV10": 1.49, "RPBE": 0.75, "rev-vdW-DF2": 1.3, "HSE06": 1.23}, {"member": "Cl", "note": "Bonds cut: 3 La–O and 1 O–H. It had 1 of its 2 ligands, and took 1 from other atoms. With the rest in its lowest known form it would be 1.03 eV in r²SCAN+rVV10.", "r²SCAN+rVV10": 1.53, "RPBE": 0.95, "rev-vdW-DF2": 1.39, "HSE06": 1.39}], "agreement": {"margin": 0.03, "all methods": {"on_each_member's_sign": {"agree": 2, "disagree": 0}, "on_each_pair's_order": {"agree": 1, "disagree": 0}}, "RPBE against r²SCAN+rVV10": {"on_each_member's_sign": {"agree": 2, "disagree": 0}, "on_each_pair's_order": {"agree": 1, "disagree": 0}, "mean_difference": -0.66, "mean_absolute_difference_as_percent_of_the_mean_size": 43.7, "mean_absolute_difference_in_changes_between_members_as_percent_of_their_mean_size": 400.0}, "rev-vdW-DF2 against r²SCAN+rVV10": {"on_each_member's_sign": {"agree": 2, "disagree": 0}, "on_each_pair's_order": {"agree": 1, "disagree": 0}, "mean_difference": -0.165, "mean_absolute_difference_as_percent_of_the_mean_size": 10.9, "mean_absolute_difference_in_changes_between_members_as_percent_of_their_mean_size": 125.0}, "HSE06 against r²SCAN+rVV10": {"on_each_member's_sign": {"agree": 2, "disagree": 0}, "on_each_pair's_order": {"agree": 1, "disagree": 0}, "mean_difference": -0.2, "mean_absolute_difference_as_percent_of_the_mean_size": 13.2, "mean_absolute_difference_in_changes_between_members_as_percent_of_their_mean_size": 300.0}}}]}